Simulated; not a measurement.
{"property": "migration barrier, by several methods", "host": "C", "host_structure": "diamond-cubic", "defect": "interstitial S", "charge": 0, "unpaired_electrons": 0, "definition": "The highest point of the lowest path that was found on which the guest can travel without end in at least one direction, counted from the defect's lowest form (a form is a relaxed local minimum), at a fixed charge and spin. As for diffusion in equilibrium, the path needn't pass through that form, though a guest that starts there has to get out of it first. The guest may take a host atom's site while that atom stays beside it (within 3.3 Å for the lowest form, unless the path has a lower one, and about 4.7 Å on the way, or 0.3 Å more in the larger cell). It leaves out the energy to form the defect, and any trapping at others. That path is r²SCAN's, for travel in all three dimensions. A rough first look in r²SCAN tried the charges +2, 0 and −2. This one was taken as the lowest of those over part of the gap. It needn't be the stable one at a given Fermi level.", "in_every_method": "The structures are r²SCAN's, in fixed supercells on the host's r²SCAN lattice, and the other methods' values are at those. A method shares the doubts of those that it builds on. There is no zero-point, thermal or spin–orbit term, and the two functionals have no added dispersion term. The values are for supercells with no spin polarisation, and a state with opposite moments on two parts of the defect can be lower.", "check_against_measurements": "The measured barriers were of guests and vacancies, mostly in silicon, all under 2.1 eV, and none of a halogen. RPA+ and CCSD(T) came no nearer than r²SCAN. The search can miss a lower form or path, which no later method would mend, and a measured barrier can include trapping or be along a harder direction.", "methods": [{"method": "r²SCAN", "program": "dft", "how": "Plane-wave PAW DFT, on the host's r²SCAN lattice, with the supercell fixed and all atoms free. Forms were relaxed from many starts and joined by climbing-image elastic bands, in r²SCAN at 420 eV, in 128 sites with one mean-value k-point. The search then went on from its low forms and hops in 432 sites with the Γ point. In all it took 184 relaxations and 191 bands in r²SCAN. r²SCAN's barrier is from single points on the deciding structures, at 520 eV with one mean-value k-point. Those runs were made earlier, and aren't among the times below.", "known_error": "It missed 20 measured barriers in covalent semiconductors by 0.11 eV on average (at worst 0.75 too low).", "barrier_eV": 3.99}, {"method": "HSE06", "program": "dft", "how": "r²SCAN's value, plus the change from r²SCAN to HSE06 in self-consistent single points, in 128 sites at 520 eV with one mean-value k-point.", "known_error": "It missed 20 measured barriers in covalent semiconductors by 0.14 eV on average (at worst 0.76 too low).", "barrier_eV": 3.88}, {"method": "RPA+ on r²SCAN's orbitals", "program": "dft", "how": "r²SCAN's value, plus the change from r²SCAN to exact exchange with random-phase correlation and a local short-range correction, evaluated once on r²SCAN's orbitals. That is for the whole cell of 128 sites at 500 eV, without the cores' correlation, at the one k-point (½, ½, 0).", "known_error": "It missed 19 measured barriers in covalent semiconductors by 0.11 eV on average (at worst 0.78 too low). Another k-point moved its change by up to 0.24 eV in a test with a small gap, and by 0.03 or less in four others.", "doubts": ["Some of these results are doubtful; see the notes after them."], "barrier_eV": 3.65, "each_run_with_its_scf": ["18.6 minutes on 32 vCPUs, with 23 GiB", "18.4 minutes on 32 vCPUs, with 23 GiB"], "notes_on_the_results": {"doubts": ["r²SCAN's own value at that k-point differs by 0.52 eV from that with the cell's usual sampling, so the defect's levels disperse or its state differs."]}}, {"method": "RPA+ on HSE06's orbitals", "program": "dft", "how": "HSE06's value, plus the change from HSE06 to exact exchange with random-phase correlation and a local short-range correction, evaluated once on HSE06's orbitals. That is for the whole cell of 128 sites at 500 eV, without the cores' correlation, at the one k-point (½, ½, 0).", "known_error": "It missed 20 measured barriers in covalent semiconductors by 0.11 eV on average (at worst 0.77 too low). Other k-points moved its change by up to 0.05 eV in five hops in Si and Ge.", "doubts": ["Some of these results are doubtful; see the notes after them."], "barrier_eV": 3.73, "each_run_with_its_scf": ["21.6 minutes on 32 vCPUs, with 29 GiB", "21.8 minutes on 32 vCPUs, with 29 GiB"], "notes_on_the_results": {"doubts": ["HSE06's own value at that k-point differs by 0.47 eV from that with the cell's usual sampling, so the defect's levels disperse or its state differs."]}}, {"method": "CCSD(T) embedded in RPA+", "program": "dft", "how": "The value in RPA+ on HSE06's orbitals, plus the change when coupled cluster with singles, doubles and perturbative triples replaces it for 62 electrons on and around 1 S and 9 C, in the same cell and at the same k-point. It keeps about 8 to 11 virtual natural orbitals for each occupied one, with an MP2 correction for more. The rest of the crystal stays in RPA+.", "known_error": "It missed 20 measured barriers in covalent semiconductors by 0.11 eV on average (at worst 0.73 too low). A larger region or more virtual orbitals moved it by up to 0.03 eV in five simple closed-shell hops.", "barrier_eV": 3.79, "each_run_with_its_scf_and_rpa": ["48.5 minutes on 32 vCPUs, with 37 GiB", "51.6 minutes on 32 vCPUs, with 37 GiB"]}], "warnings_in_those_runs": {"correlation_precision": "With these settings, the correlated method runs partly below double precision."}, "structures": {"about": "r²SCAN's places in the smaller cell, in Å, of the atoms near the change, at the minimum and then at the saddle, where like atoms are paired by nearness. The saddle needn't lie beside the minimum, so the arrows needn't show a single hop, and an atom's periodic image may be nearer to the guest than the place that is shown. A star marks CCSD(T)'s region.", "unit_cell_ang": [[3.56, 0.0, 0.0], [0.0, 3.56, 0.0], [0.0, 0.0, 3.56]], "supercell_ang": [[0.0, 7.12, 7.12], [7.12, 0.0, 7.12], [7.12, 7.12, 0.0]], "atoms": ["S* 0.00 0.00 0.00 → -0.03 1.16 -0.69", "C* 0.54 -1.29 1.28 → 0.17 -0.17 0.03", "C* -0.72 -1.56 1.57 → -0.05 -1.60 1.60", "C* -1.38 -0.72 0.72 → -0.93 -0.76 0.74", "C* 1.06 -2.43 0.57 → 0.86 -2.47 0.67", "C* 1.06 -0.58 2.43 → 0.86 -0.67 2.46", "C* 0.96 -0.75 -1.22 → 0.92 -0.81 -1.08", "C* -0.97 1.14 -1.14 → -1.36 1.35 -1.42", "C* 0.96 1.21 0.75 → 0.98 1.10 0.83", "C* -0.06 2.02 -2.02 → -0.09 2.17 -2.21", "C 1.75 2.04 -0.25 → 1.81 2.05 -0.22", "C 0.83 2.91 -1.14 → 0.86 3.00 -1.16", "C 1.90 -1.59 -0.32 → 1.80 -1.62 -0.23", "C 1.89 0.32 1.58 → 1.81 0.21 1.62", "C -1.84 2.02 -0.23 → -1.99 2.11 -0.30", "C 1.75 0.25 -2.04 → 1.72 0.24 -2.00", "C -0.93 2.91 0.64 → -0.94 2.90 0.62", "C 2.72 -0.63 0.62 → 2.66 -0.67 0.67", "C -1.13 -2.49 2.49 → -0.94 -2.44 2.44", "C 1.79 -3.32 1.52 → 1.74 -3.34 1.54", "C 1.79 -1.52 3.32 → 1.74 -1.55 3.33", "C 0.83 1.14 -2.91 → 0.83 1.16 -2.96", "C -0.04 2.04 1.56 → -0.03 2.01 1.57", "C -1.99 -1.56 -0.29 → -1.82 -1.54 -0.24", "C -0.04 -1.56 -2.04 → -0.05 -1.55 -2.01", "C -1.99 0.29 1.56 → -1.81 0.25 1.52", "C -0.03 -3.27 -0.21 → -0.05 -3.33 -0.24", "C -0.03 0.21 3.26 → -0.04 0.24 3.32", "C -1.84 0.23 -2.02 → -1.94 0.26 -2.12", "C 2.67 -2.43 2.42 → 2.63 -2.44 2.43", "C 2.64 1.14 -1.14 → 2.64 1.13 -1.12", "C -0.05 3.80 -0.25 → -0.05 3.82 -0.26", "C -0.95 -2.41 -1.11 → -0.94 -2.44 -1.13", "C -0.95 1.11 2.41 → -0.93 1.13 2.43", "C -0.08 -3.29 3.30 → -0.06 -3.29 3.29", "C -0.93 -0.64 -2.91 → -0.94 -0.63 -2.91", "C -2.79 1.17 0.65 → -2.74 1.14 0.62", "C 3.56 -1.53 1.53 → 3.53 -1.55 1.54", "C -2.79 -0.65 -1.17 → -2.73 -0.64 -1.14", "C -0.94 2.92 -2.92 → -0.98 3.00 -3.00", "C 0.83 -4.18 2.41 → 0.84 -4.21 2.42", "C 0.83 -2.41 4.17 → 0.84 -2.42 4.20", "C -1.91 -3.36 1.56 → -1.83 -3.31 1.53", "C -1.91 -1.56 3.37 → -1.83 -1.53 3.31", "C -0.05 0.25 -3.80 → -0.06 0.25 -3.81"]}, "run_times": ["r²SCAN single point, in the DFT code, 2 runs (129 atoms): 10 s each on 16 vCPUs (AMD EPYC).", "HSE06 single point, in the DFT code, 2 runs (129 atoms): 34 to 35 s each on 16 vCPUs (AMD EPYC).", "RPA+ single point on r²SCAN's orbitals, in the DFT code, 2 runs (129 atoms): 1,104 to 1,118 s each on 32 vCPUs (AMD EPYC).", "RPA+ single point on HSE06's orbitals, in the DFT code, 2 runs (129 atoms): 1,298 to 1,307 s each on 32 vCPUs (AMD EPYC).", "CCSD(T) within RPA+ single point on HSE06's orbitals, in the DFT code, 2 runs (129 atoms): 2,913 to 3,098 s each on 32 vCPUs (AMD EPYC)."]}